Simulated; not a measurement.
{"reaction": "Pt(CH3)2(CO)2 + HBr → PtH(CH3)2Br(CO)2", "what": "Oxidative addition in the gas: the metal inserts into the Br–H bond of HBr.", "about": "One reaction of two uncharged molecules in the gas. The first is a precursor for atomic layer or chemical vapour deposition, a fragment of one or the product of its earlier exchanges, and the other a co-reactant, etchant, by-product or radical that it may meet. Such reactions run where doses overlap, and are only analogues of those on a surface. The reaction was listed by rule, so the same pair may react faster in another way, and its molecules may never have been made. Each is taken as a monomer, though some, such as BH3 and many of Al's, dimerise. Formulas show which atoms are joined, and no multiple bonds.", "method": {"program": "PySCF 2.15.1, in Gaussian basis sets with density fitting. Elements beyond Kr have scalar-relativistic core potentials, and lighter ones no relativity.", "search": "The learned potential OrbMol-v2 searched each molecule's shapes, conformers and spins. It sought the path from random guesses with the bonds half made, and by drawing the free molecules together, and followed each saddle down on both sides. Isomers of one complex are taken to interconvert freely.", "structures": "The lowest few forms of each molecule and the lowest path's saddles were relaxed in ωB97X-D3(BJ), in def2-TZVP with def2-SVP on C and H. So were that path's intermediates, and the reactants' complex and the deepest one where the potential binds them by over 34 kJ/mol, in one whole spin. That functional also gave the harmonic vibrations (by finite differences), the dipoles, the Mayer bond orders and the Hirshfeld charges, whose free atoms are spherical, spin-restricted Hartree–Fock ones.", "energies": "Single points on those structures in def2-TZVPD, with no counterpoise correction. ωB97M-V is the main method, and each molecule has the spin that is lowest in it. Open shells are unrestricted, and so is a singlet saddle, pair's complex or molecule with a partly filled d shell, where ωB97X-D3(BJ) finds that lower. Those states were tested for stability only in that functional, from which the others start. The d⁰ molecules of Cr, Ru and Os were tested too, unless a doubt says otherwise, but are taken as open shells only where all four functionals prefer that by 8 kJ/mol or more, since exact exchange favours it. Other singlet molecules are restricted and untested. r²SCAN has no exact exchange, and usually puts barriers too low. Spin–orbit coupling is left out, but for the levels of free O, OH and halogen atoms, which are from separate first-order PBE0 runs in our DFT code.", "CCSD(T)": "On restricted Hartree–Fock orbitals with a frozen core, in def2-TZVPP, plus MP2's change on going to def2-QZVPP. It isn't extrapolated to a complete basis. Transition metals' outer s and p shells, and the d shells of Ga to Br and In to I, are correlated in these valence bases with no counterpoise correction, which overbinds their saddles and complexes (by up to 26 kJ/mol, or 39%, in a few tests in MP2).", "thermal_terms": "Ideal gases at 1 bar, of rigid rotors with unscaled harmonic vibrations, each in one conformer. The entropy of modes under about 100 cm⁻¹ is damped by Grimme's formula. All the methods share these terms.", "rates": "Transition-state theory from the free reactants over each saddle, with Eckart's tunnelling. That is in series with their meeting, as hard spheres 5 Å across, and with the products' parting, by detailed balance with such a meeting (or for a single product, with its falling apart at kT/h). They're forward rates, in the limit of high pressure, with any complex in a steady state. An error of 10 kJ/mol changes one eightfold at 300 °C. The shared entropies' error can be tenfold too, and isn't in the spread."}, "known_errors": ["Against measurements on small molecules, ωB97M-V missed three of our five marks. Its reaction enthalpies are off by 7 kJ/mol on average (8%) in 27 cases with no transition metal, which passed, and by 20 (24%) in 14 with one, which missed. Its 16 rates of abstraction are off threefold on average, which passed. Its 12 other rates are off twentyfold, and their changes between like cases by 106%, which missed. The worst are its only two of transition metals: Ti(NMe2)4 with NH3 is ten million times too slow, for no known reason, and Fe(CO)4 with H2, which changes spin, 20,000 times too fast. Its 20 activation energies are off by 7 kJ/mol (42%), which missed. In that order CCSD(T), which lacks that Ti case, is off by 6%, 16%, elevenfold, eightfold and 21%. Four more cases have no calculated rate. Nearly all the rates are of silanes and germanes, and none is of Mo, W, Ru, Rh or Ir, nor of an exchange between centres, a silylation, an addition to an oxo or a transfer of O.", "In 47 random cases with a rate, most of them small, a separate search from other random starts gave one over ten times higher in 1 (2%), by 300,000 times, and over ten times lower in 2.", "DFT refines only the potential's lowest saddle for a stage, unless that fails. "], "molecules": {"Pt(CH3)2(CO)2": {"spin": "singlet", "charges_e": ["Pt +0.27"], "dipole_D": 1.46, "symmetry_number": 2}, "HBr": {"spin": "singlet", "reacting_bonds": ["Br–H 1.42 Å, order 0.99"], "charges_e": ["Br -0.10"], "dipole_D": 0.95, "symmetry_number": 1}, "PtH(CH3)2Br(CO)2": {"spin": "singlet", "reacting_bonds": ["Pt–Br 2.55 Å, order 0.60", "Pt–H 1.56 Å, order 0.80"], "charges_e": ["Pt +0.41"], "dipole_D": 4.5, "symmetry_number": 1}}, "the_parted_bond_in_the_product": "Br–H 4.11 Å, order 0.13", "reaction_enthalpy_at_298_K_kJ_mol": {"ωB97M-V": -3.9, "PW6B95-D3(BJ)": 5.4, "PBE0-D3(BJ)": -0.4, "r²SCAN-D4": -5.5, "CCSD(T)": -11.8, "range": "17.2 kJ/mol, of values near zero", "signs": "differ"}, "of_which_zero_point_kJ_mol": 13.3, "reaction_entropy_at_298_K_J_mol_K": -145.8, "ωB97M-V_reaction_free_energy_at_1_bar_kJ_mol": {"100 °C": 50.9, "200 °C": 66.0, "300 °C": 81.2, "400 °C": 96.3}, "paths": [{"whole_spin": "singlet", "tries": 128, "path": "The lowest found. A lower one may exist.", "stages": [{"saddle_between": "the reactants' complex and the product, by descents in DFT", "imaginary_mode_cm-1": "580i", "enthalpy_over_the_free_reactants_at_298_K_kJ_mol": {"ωB97M-V": 107.4, "PW6B95-D3(BJ)": 105.1, "PBE0-D3(BJ)": 97.5, "r²SCAN-D4": 89.3, "CCSD(T)": 101.0, "range": "18.1 kJ/mol, 18% of their mean size", "signs": "agree"}, "of_which_zero_point_kJ_mol": 0.6, "entropy_at_298_K_J_mol_K": -139.2, "parting": ["Br–H 1.73 Å, order 0.51"], "forming": ["Pt–Br 2.74 Å, order 0.32", "Pt–H 1.68 Å, order 0.42"], "charge_on_the_first_reactants_atoms_e": 0.18, "structure_Å": "Pt 0.00 0.00 0.00; C -0.88 -0.38 -1.88; H -1.97 -0.19 -1.87; H -0.43 0.25 -2.66; H -0.70 -1.43 -2.13; C 1.76 -0.14 -1.11; H 1.78 0.64 -1.88; H 1.86 -1.12 -1.60; H 2.62 0.01 -0.44; C 0.79 -1.48 1.19; O 1.27 -2.36 1.72; C -1.80 0.20 0.81; O -2.85 0.34 1.21; Br 0.77 2.49 0.82; H -0.01 1.62 -0.45"}]}], "rates": {"°C": [100, 200, 300, 400], "log10_rate_constant_cm3_per_molecule_and_s": {"ωB97M-V": [-28.7, -25.4, -23.2, -21.7], "PW6B95-D3(BJ)": [-28.4, -25.2, -23.0, -21.5], "PBE0-D3(BJ)": [-27.3, -24.3, -22.3, -20.9], "r²SCAN-D4": [-26.1, -23.4, -21.6, -20.3], "CCSD(T)": [-27.8, -24.7, -22.7, -21.2], "range": [2.6, 2.0, 1.6, 1.4]}, "ωB97M-V_log10_chance_per_collision": [-19.1, -15.9, -13.8, -12.3], "ωB97M-V_limited_at_300_°C_by": "a saddle", "ωB97M-V_tunnelling_factor_at_the_highest_saddle": [1.2, 1.1, 1.1, 1.1]}, "doubts": ["A single product has to lose its energy in collisions, so at a reactor's low pressure the rate can be far lower, or the product may fall apart in another way.", "Some of these results are doubtful; see the notes after them."], "notes_on_the_results": {"doubts": ["The product's values are for its lowest isomer, whose new ligands are 176° apart. The path may end in a higher isomer that has them side by side, and no way between the two was sought."]}, "run_times": ["search over shapes, conformers and spins, with the learned potential OrbMol-v2, 3 runs (2 to 15 atoms): 14 to 60 s each on 4 vCPUs (AMD EPYC).", "ωB97X-D3(BJ) relaxations and vibrations, and single points in four functionals, in PySCF, 2 runs (13 to 15 atoms): 477 to 2,250 s each on 8 vCPUs (AMD EPYC).", "ωB97X-D3(BJ) relaxations and vibrations, and single points in four functionals, in PySCF (2 atoms): 10 s on 4 vCPUs (AMD EPYC).", "search for a reaction's path, with the learned potential OrbMol-v2, 2 runs (15 atoms): 378 to 397 s each on 16 vCPUs (AMD EPYC).", "ωB97X-D3(BJ) saddle search and vibrations, and single points in four functionals, in PySCF (15 atoms): 2,299 s on 8 vCPUs (AMD EPYC).", "CCSD(T) in a triple-zeta basis, and MP2 in that and a quadruple-zeta one, in PySCF, 2 runs (15 atoms): 4,279 to 5,297 s each on 32 vCPUs (AMD EPYC).", "CCSD(T) in a triple-zeta basis, and MP2 in that and a quadruple-zeta one, in PySCF (13 atoms): 2,012 s on 16 vCPUs (Intel Xeon).", "CCSD(T) in a triple-zeta basis, and MP2 in that and a quadruple-zeta one, in PySCF (2 atoms): 6 s on 4 vCPUs (AMD EPYC)."]}